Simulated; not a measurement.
{"material": "PtAl2", "structure_type": "fluorite", "space_group": "Fm-3m (225)", "method": "Plane-wave PAW DFT, on a perfect, fully ordered crystal. r²SCAN, PBEsol and RPBE each relaxed it at 0 K within its space group, and searched its primitive cell for a lower electronic or magnetic state. Each keeps its own lattice. The main method is r²SCAN, whose lattice and moments any further method takes, with no such search. Spin–orbit coupling is left out unless it's named. The values are thermal means at 295 K over the interpolated bands' Fermi surface, of both spins. ρλ is the resistivity times the mean free path if every state has the same path, and at equal specularity and reflection a lower one usually means that walls and grain boundaries cost less. Its mean is that of the mean conductivity. The ballistic conductance is per area of the named plane. Sheets are counted in the double-zone scheme where the space group sticks bands together. A separate HSE06 run did search for a lower state, and the doubts give its result. These values have no lab check of their own.", "conventional_cell_by_method": {"r²SCAN": {"a_A": 5.9055}, "PBEsol": {"a_A": 5.8964}, "RPBE": {"a_A": 5.9806}}, "primitive_cell_in_r²SCAN": {"vectors_A": [[0.0, 2.9528, 2.9528], [2.9528, 0.0, 2.9528], [2.9528, 2.9528, 0.0]], "fractional_sites": [["Al", 0.25, 0.25, 0.25], ["Al", 0.75, 0.75, 0.75], ["Pt", 0.0, 0.0, 0.0]]}, "by_method": {"r²SCAN": {"rho_lambda_1e-16_ohm_m2": 8.18, "ballistic_conductance_1e15_S_m2": {"(001)": 0.926, "(110)": 0.898, "(111)": 0.928, "mean over all planes": 0.917}, "area_of_both_spins_per_A2": 37.4, "mean_speed_1e5_m_s": 11.2, "states_per_eV_and_atom": 0.378}, "PBEsol": {"rho_lambda_1e-16_ohm_m2": 8.15, "ballistic_conductance_1e15_S_m2": {"(001)": 0.93, "(110)": 0.9, "(111)": 0.932, "mean over all planes": 0.92}, "area_of_both_spins_per_A2": 37.5, "mean_speed_1e5_m_s": 10.7, "states_per_eV_and_atom": 0.394}, "RPBE": {"rho_lambda_1e-16_ohm_m2": 8.42, "ballistic_conductance_1e15_S_m2": {"(001)": 0.902, "(110)": 0.87, "(111)": 0.902, "mean over all planes": 0.891}, "area_of_both_spins_per_A2": 36.3, "mean_speed_1e5_m_s": 10.6, "states_per_eV_and_atom": 0.403}, "r²SCAN with spin–orbit coupling": {"rho_lambda_1e-16_ohm_m2": 8.57, "ballistic_conductance_1e15_S_m2": {"(001)": 0.866, "(110)": 0.86, "(111)": 0.896, "mean over all planes": 0.875}, "area_of_both_spins_per_A2": 35.7, "mean_speed_1e5_m_s": 10.4, "states_per_eV_and_atom": 0.38}, "LAK": {"rho_lambda_1e-16_ohm_m2": 8.18, "ballistic_conductance_1e15_S_m2": {"(001)": 0.928, "(110)": 0.899, "(111)": 0.927, "mean over all planes": 0.917}, "area_of_both_spins_per_A2": 37.4, "mean_speed_1e5_m_s": 11.3, "states_per_eV_and_atom": 0.375}, "TASK": {"rho_lambda_1e-16_ohm_m2": 8.22, "ballistic_conductance_1e15_S_m2": {"(001)": 0.919, "(110)": 0.897, "(111)": 0.924, "mean over all planes": 0.913}, "area_of_both_spins_per_A2": 37.2, "mean_speed_1e5_m_s": 11.8, "states_per_eV_and_atom": 0.354}, "HSE06": {"rho_lambda_1e-16_ohm_m2": 8.13, "ballistic_conductance_1e15_S_m2": {"(001)": 0.932, "(110)": 0.902, "(111)": 0.935, "mean over all planes": 0.922}, "area_of_both_spins_per_A2": 37.6, "mean_speed_1e5_m_s": 12.5, "states_per_eV_and_atom": 0.338}}, "mean_rho_lambda": {"range_across_methods_as_percent_of_their_mean": 5.3, "over_copper's_in_the_same_functional": {"r²SCAN": 1.24, "PBEsol": 1.25, "RPBE": 1.22, "r²SCAN with spin–orbit coupling": 1.3, "LAK": 1.24, "TASK": 1.25, "HSE06": 1.24}}, "sheets_in_r²SCAN_at_0_K_with_at_least_1_percent_of_the_area": [{"copies": 1, "form": "open", "percent_of_the_area": 44.0, "mean_speed_1e5_m_s": 8.86}, {"copies": 1, "form": "open", "percent_of_the_area": 42.0, "mean_speed_1e5_m_s": 11.8}, {"copies": 1, "form": "closed, around holes", "percent_of_the_area": 13.0, "mean_speed_1e5_m_s": 16.8}], "percent_of_the_projected_states_within_0.1_eV_of_the_Fermi_level_in_r²SCAN": {"Al s": 8, "Al p": 67, "Al d": 1, "Pt s": 2, "Pt p": 6, "Pt d": 17}, "notes_on_the_results": {"doubts": ["In HSE06 the program warned of a possible lower state, with a gap or unpaired spins, though true metals can get that warning too. A search of the primitive cell found none."]}, "run_times": ["r²SCAN relaxation of the crystal, with a search for lower electronic states, in the DFT code (3 atoms): 22 s on 16 vCPUs (AMD EPYC).", "PBEsol relaxation of the crystal, with a search for lower electronic states, in the DFT code (3 atoms): 20 s on 32 vCPUs (AMD EPYC).", "RPBE relaxation of the crystal, with a search for lower electronic states, in the DFT code (3 atoms): 20 s on 32 vCPUs (AMD EPYC).", "r²SCAN Fermi surface, in the DFT code (3 atoms): 11 s on 16 vCPUs (AMD EPYC).", "PBEsol Fermi surface, in the DFT code (3 atoms): 7 s on 16 vCPUs (AMD EPYC).", "RPBE Fermi surface, in the DFT code (3 atoms): 9 s on 16 vCPUs (AMD EPYC).", "r²SCAN with spin–orbit coupling Fermi surface, in the DFT code (3 atoms): 18 s on 16 vCPUs (AMD EPYC).", "LAK Fermi surface, in the DFT code (3 atoms): 11 s on 16 vCPUs (AMD EPYC).", "TASK Fermi surface, in the DFT code (3 atoms): 9 s on 16 vCPUs (AMD EPYC).", "HSE06 Fermi surface, in the DFT code (3 atoms): 40 s on 16 vCPUs (AMD EPYC).", "HSE06 Fermi surface after a search for lower electronic states, in the DFT code (3 atoms): 48 s on 16 vCPUs (AMD EPYC)."]}